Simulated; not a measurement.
{"series": "Thermal ALD on RuAl(110) from Ru(dmbd)(CO)3", "what_changes": "the co-reactant", "about": "These values are gathered from the members' own records, and the series may have further members that aren't given here. A pair of members is compared in the methods that have both. The methods disagree on it if two put it in opposite orders, each by more than any stated margin, and it's otherwise too close to tell if one is within that margin. Signs are counted likewise. A percentage is null where the mean size is within the margin. Agreement between methods doesn't show that they're right.", "quantities": [{"quantity": "the width of the film's window of self-limited growth up to 400 °C, in K (25 for each temperature in it)", "methods_and_checks": ["Our own mean-field simulations of thermal ALD on one face of the film, every 25 °C from 50 to 650 °C, with rate constants from plane-wave DFT: rev-vdW-DF2's structures and vibrations, and each functional's single points. Doses are 10 Pa of the precursor for 2 s and 100 Pa of each co-reactant for 10 s. optB88-vdW is close kin to rev-vdW-DF2, and RPBE has no dispersion, which can give a molecule a false barrier to landing. The model has only the film's own surface and buries free carbon only where a quantity says so, so it can miss the decomposition that ends a real window. It assumes that by-products never return, so that an uphill cycle can run, that a dose of Si or B limits itself, and that just one layer of a compound film can react in a cycle, and mixes freely. It also assumes that H and a co-reactant's own species don't crowd the precursor's, though in DFT's layers they do. Many windows rest on that, so a note gives rev-vdW-DF2's value with shared crowding where it differs. Each cycle has its own list of steps, whose choice can change a carbon-bearing precursor's growth hundreds of times, and decide whether there is any. A full layer can jam, since a step's products need their whole size in it, which can give a false lack of growth. Growth can be very sensitive to those sizes: making one residue 7% smaller cut one cycle's a hundredfold, and giving fragments that differ only in H their own sizes, in place of one, moved some onsets by over 200 K, in several functionals alike. Growth counts as the film's where it's near its composition, the precursor doesn't go on depositing with its residues, and no one foreign solid stays favoured, with over one atom a nm² of its foreign elements on the face, through all the doses (in unlimited growth, the precursor's) of the last cycle, or of most of the last ones where they swing. One usually is after some dose, so a real film may be impure. Growth doesn't count as self-limited where a longer dose of the precursor, or of a co-reactant with Al or Zn, was found to raise the deposit steeply, to several layers. All four functionals put every checked deposition from a halide, a carbonyl or RuO4 too far uphill, by about half of its enthalpy's mean size, so a lack of growth, or etching, may be false even where they agree. This model missed our pass mark against published processes (70% of each outcome right, and temperatures within 50 K, better than guessing their median and 75% in order). So did an earlier version, whose cases guided its changes. It ran at its own doses, on flat faces, and is fitted to no case, but wasn't built blind to any. Growth counted, self-limited or not, at any temperature that the paper tried, unless one foreign solid stayed favoured. The figures are rev-vdW-DF2's. Its new cases are too few for a pass. Of 6 processes that grew the metal, it grew it in 3, but all of those are just old cases with one more dose. In 6 that grew an oxide or a nitride, it grew no metal, but nothing else either. For 7 precursors, its temperatures of decomposition were a mean 219 K from the published ones (42% of the absolute temperature; +162 K with its sign), or 120 K (23%; +40 K) if their carbon can become graphite, against 85 K for guessing their median. Many of the published ones are only upper bounds, and one is disputed. On the old cases, which are no test of the changes, it grew the metal in 19 of the 24 that did (RPBE in 4, and rev-vdW-DF2 in 2 if every adsorbate crowds every other), and wrongly in 3 of the 11 that didn't. It was off by 78 K (16%; +58 K) in 18 lowest reported temperatures of growth, against 47 K for guessing, and by 267 K (50%; +255 K) in 8 of decomposition, or 126 K (24%; +37 K) with graphite, against 86 K. Temperatures outside 50 to 650 °C count as those ends, and without graphite 9 of the 15 precursors didn't decompose below 650 °C. Most of the processes that grew the metal burn the ligands of Ru, Rh or Ir, and none confirms the model's growth from a chloride, or of a silicide or an aluminide. The model also missed our pass mark on published processes for Co, Cu, Ni, Pt, W and four nitrides, with no silicide or aluminide among them. They were listed beforehand, but the model was then changed after runs on closely related cycles, and a few weren't calculated. In rev-vdW-DF2 it grew the metal in 13 of 15 that did (7 if every adsorbate crowds every other, and 4 in RPBE), though two of those were only a Cu precursor's own decomposition. The count stayed at 13 until more of nitrogen's steps were added, which made it 14, but that came after these results had been seen, so the gain is no test. It grew the metal in just 2 of 12 more that had been set aside as poorer tests. It grew a conducting nitride in 2 of 10 that did, and only from 450 °C. Of 28 that gave an oxide, another nitride or nothing, it wrongly grew the conductor in 11 (4 with that crowding), and nothing in 14. With O₂ or O₃ as the only co-reactant, all 12 processes of Co, Cu, Ni and W really gave oxides, but it gave the metal in 7. It was off by a mean 122 K (23% of the absolute temperature; +89 K with its sign) in 11 lowest reported temperatures of growth, most of all on the nitrides, against 79 K for guessing their median. In 11 temperatures of decomposition, many only bounds and none on Cu or Ni, it was off by 264 K (51%; +264 K), or 135 K (26%; +84 K) with graphite, against 66 K. Those figures count as 650 °C the 2 that didn't grow below that, and the 7 that didn't decompose (1 with graphite)."], "members": [{"member": "Al(C2H5)3", "note": "The precursor's carbon has no sink in the model's main runs, so any that stays shuts the face, and limits the growth by assumption. A lack of deposition by the precursor alone, or a window's upper end, is therefore no sign that it's stable. In the other limit, if its carbon can also become graphite with no barrier, which may be too easy, the precursor alone first goes on depositing at 175 °C in rev-vdW-DF2. Only bare C atoms and chains become graphite, so any other fragments can jam the face, and delay that by over 100 K.", "rev-vdW-DF2": 0.0, "r²SCAN+rVV10": 0.0, "optB88-vdW": 0.0, "RPBE": 0.0}, {"member": "Al(CH3)2Cl and then H2", "note": "The precursor's carbon has no sink in the model's main runs, so any that stays shuts the face, and limits the growth by assumption. A lack of deposition by the precursor alone, or a window's upper end, is therefore no sign that it's stable. In the other limit, if its carbon can also become graphite with no barrier, which may be too easy, the precursor alone first goes on depositing at 175 °C in rev-vdW-DF2. Only bare C atoms and chains become graphite, so any other fragments can jam the face, and delay that by over 100 K.", "rev-vdW-DF2": 0.0, "r²SCAN+rVV10": 0.0, "optB88-vdW": 0.0, "RPBE": 0.0}, {"member": "Al(CH3)3", "note": "The precursor's carbon has no sink in the model's main runs, so any that stays shuts the face, and limits the growth by assumption. A lack of deposition by the precursor alone, or a window's upper end, is therefore no sign that it's stable. In the other limit, if its carbon can also become graphite with no barrier, which may be too easy, the precursor alone first goes on depositing at 175 °C in rev-vdW-DF2. Only bare C atoms and chains become graphite, so any other fragments can jam the face, and delay that by over 100 K.", "rev-vdW-DF2": 0.0, "r²SCAN+rVV10": 0.0, "optB88-vdW": 0.0, "RPBE": 0.0}, {"member": "Al(CH3)3 and then H2", "note": "The precursor's carbon has no sink in the model's main runs, so any that stays shuts the face, and limits the growth by assumption. A lack of deposition by the precursor alone, or a window's upper end, is therefore no sign that it's stable. In the other limit, if its carbon can also become graphite with no barrier, which may be too easy, the precursor alone first goes on depositing at 175 °C in rev-vdW-DF2. Only bare C atoms and chains become graphite, so any other fragments can jam the face, and delay that by over 100 K.", "rev-vdW-DF2": 0.0, "r²SCAN+rVV10": 0.0, "optB88-vdW": 0.0, "RPBE": 0.0}, {"member": "Al(CH3CH(CH2)CH3)3", "note": "The precursor's carbon has no sink in the model's main runs, so any that stays shuts the face, and limits the growth by assumption. A lack of deposition by the precursor alone, or a window's upper end, is therefore no sign that it's stable. In the other limit, if its carbon can also become graphite with no barrier, which may be too easy, the precursor alone first goes on depositing at 175 °C in rev-vdW-DF2. Only bare C atoms and chains become graphite, so any other fragments can jam the face, and delay that by over 100 K.", "rev-vdW-DF2": 0.0, "r²SCAN+rVV10": 0.0, "optB88-vdW": 0.0, "RPBE": 0.0}, {"member": "Al(N(CH3)2)3 and then H2", "note": "The precursor's carbon has no sink in the model's main runs, so any that stays shuts the face, and limits the growth by assumption. A lack of deposition by the precursor alone, or a window's upper end, is therefore no sign that it's stable. In the other limit, if its carbon can also become graphite with no barrier, which may be too easy, the precursor alone first goes on depositing at 175 °C in rev-vdW-DF2. Only bare C atoms and chains become graphite, so any other fragments can jam the face, and delay that by over 100 K. In rev-vdW-DF2 at 400 °C a dose converts or removes nearly all of the main solid in the one layer within reach, so with a deeper reach it might go on.", "rev-vdW-DF2": 0.0, "r²SCAN+rVV10": 0.0, "optB88-vdW": 0.0, "RPBE": 0.0}, {"member": "AlCl3 and then H2", "note": "The precursor's carbon has no sink in the model's main runs, so any that stays shuts the face, and limits the growth by assumption. A lack of deposition by the precursor alone, or a window's upper end, is therefore no sign that it's stable. In the other limit, if its carbon can also become graphite with no barrier, which may be too easy, the precursor alone first goes on depositing at 175 °C in rev-vdW-DF2. Only bare C atoms and chains become graphite, so any other fragments can jam the face, and delay that by over 100 K.", "rev-vdW-DF2": 0.0, "r²SCAN+rVV10": 0.0, "optB88-vdW": 0.0, "RPBE": 0.0}, {"member": "AlH(CH3)2", "note": "The precursor's carbon has no sink in the model's main runs, so any that stays shuts the face, and limits the growth by assumption. A lack of deposition by the precursor alone, or a window's upper end, is therefore no sign that it's stable. In the other limit, if its carbon can also become graphite with no barrier, which may be too easy, the precursor alone first goes on depositing at 175 °C in rev-vdW-DF2. Only bare C atoms and chains become graphite, so any other fragments can jam the face, and delay that by over 100 K.", "rev-vdW-DF2": 0.0, "r²SCAN+rVV10": 0.0, "optB88-vdW": 0.0, "RPBE": 0.0}, {"member": "AlH3(N(CH3)3)", "note": "The precursor's carbon has no sink in the model's main runs, so any that stays shuts the face, and limits the growth by assumption. A lack of deposition by the precursor alone, or a window's upper end, is therefore no sign that it's stable. In the other limit, if its carbon can also become graphite with no barrier, which may be too easy, the precursor alone first goes on depositing at 175 °C in rev-vdW-DF2. Only bare C atoms and chains become graphite, so any other fragments can jam the face, and delay that by over 100 K.", "rev-vdW-DF2": 0.0, "r²SCAN+rVV10": 0.0, "optB88-vdW": 0.0, "RPBE": 0.0}], "agreement": {"margin": 25.0, "all methods but RPBE": {"on_each_member's_sign": {"agree": 0, "disagree": 0, "too_close_to_tell": 9}, "on_each_pair's_order": {"agree": 0, "disagree": 0, "too_close_to_tell": 36}}, "all methods": {"on_each_member's_sign": {"agree": 0, "disagree": 0, "too_close_to_tell": 9}, "on_each_pair's_order": {"agree": 0, "disagree": 0, "too_close_to_tell": 36}}, "r²SCAN+rVV10 against rev-vdW-DF2": {"on_each_member's_sign": {"agree": 0, "disagree": 0, "too_close_to_tell": 9}, "on_each_pair's_order": {"agree": 0, "disagree": 0, "too_close_to_tell": 36}, "mean_difference": 0.0, "mean_absolute_difference_as_percent_of_the_mean_size": null, "mean_absolute_difference_in_changes_between_members_as_percent_of_their_mean_size": null}, "optB88-vdW against rev-vdW-DF2": {"on_each_member's_sign": {"agree": 0, "disagree": 0, "too_close_to_tell": 9}, "on_each_pair's_order": {"agree": 0, "disagree": 0, "too_close_to_tell": 36}, "mean_difference": 0.0, "mean_absolute_difference_as_percent_of_the_mean_size": null, "mean_absolute_difference_in_changes_between_members_as_percent_of_their_mean_size": null}, "RPBE against rev-vdW-DF2": {"on_each_member's_sign": {"agree": 0, "disagree": 0, "too_close_to_tell": 9}, "on_each_pair's_order": {"agree": 0, "disagree": 0, "too_close_to_tell": 36}, "mean_difference": 0.0, "mean_absolute_difference_as_percent_of_the_mean_size": null, "mean_absolute_difference_in_changes_between_members_as_percent_of_their_mean_size": null}}}]}